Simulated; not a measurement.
{"material": "Cmcm Nb₂B₃(010) on Pmn2₁ Cu₃PSe₄(110)", "family": "metals on semiconductors and insulators", "design": {"substrate": "Cu3PSe4", "film": "Nb2B3", "fit": 1}, "method": "One abrupt interface between two stoichiometric slabs in vacuum, at 0 K, with the film strained to the substrate. Indices are on the axes of each space group's standard setting. Each crystal was relaxed beforehand in r²SCAN+rVV10 in VASP. The learned potential PET-MAD ranked its faces and endings, and with D3 chose the arrangement, and but for magnetic metals and some other magnets set the film's thinning and inner displacements and each slab's far face, which DFT holds as they are. r²SCAN+rVV10 in our DFT code (PAW, 480 eV, dipole correction) relaxed up to 6 Å on each side of the interface, and the same atoms of each slab alone, for up to three pairs of endings. The values are those of the pair with the highest work of separation less the cost of its two cuts, which is the potential's less what the bare slabs gain in DFT. Band edges are those of the unstrained bulk crystals in HSE06, plus any spin–orbit shift from r²SCAN in VASP, lined up by the atoms' potentials in each slab's middle, and followed to the interface along any field there.", "check_against_measurements": {"summary": "The barriers were compared with published measurements on 249 pairs, whatever face was measured and with a pair's two barriers related by its measured gap, and were 0.45 eV off for electrons and 0.53 for holes (root mean square), with the largest misses on wide gaps. Their differences between two substrates under one metal beat predicting none, though for electrons only narrowly without the gaps of over 5 eV, but those between two metals on one substrate didn't: they were 0.44 eV off against 0.38, though 70% of those measured at 0.2 eV or more had the right sign. The works were compared with those of 62 pairs, mostly from liquid drops on ceramics or glass and then raised by 28% (the median by which the solid metals' calculated surface energies exceed their liquids' measured surface tensions), and were 0.76 J/m² too high on average, most of all on nitrides, SiC and diamond, and their differences were worse than predicting none (1.04 against 0.54 J/m²). The dipole is unchecked. Where two metals' barriers were calculated to differ by 0.65 eV or more, the measured difference was typically a third of that, so a ranking of metals is the calculation's, and may not hold in real contacts. The 25 electron barriers that were calculated at 0.6 eV or less, with 1.5 eV or more for holes, were 0.5 eV too low on average. About a fifth of the library was added after this comparison: most of its magnets, ordered alloys and semimetals, every crystal of over 24 atoms, and those with Pr, Nd or a noble gas. Eleven electron barriers with those metals, seven of them Cr's, were then 0.77 eV off, or 0.43 without Cr on BN, which was 2.2 eV too low. Three more were stopped unfinished.", "properties": {"electron barrier": {"bar": "missed, with an error in a change of substrate of 0.63 eV, against a bar of 0.40 and 1.31 for predicting no change", "least_change_taken_as_resolved": "0.65 eV"}, "hole barrier": {"bar": "missed, with an error in a change of substrate of 0.80 eV, against a bar of 0.40 and 1.71 for predicting no change", "least_change_taken_as_resolved": "0.8 eV"}}, "failed": {"a barrier's change between two metals on one substrate": "an error of 0.44 eV, against a bar of 0.40 and 0.38 for predicting no change", "work of separation": "an error in a change of 1.04 J/m², against a bar of 0.45 and 0.54 for predicting no change"}}, "known_limit": "Against measurements of liquid metals on crystals with a gap, this method's works of separation did worse than predicting no change. They are those of ideal, clean faces, and can be many times the measured ones, above all on diamond, SiC and nitrides.", "warnings": ["Nothing tests how far the two crystals would react in time, or whether this interface could be grown. Other faces, endings or oxygen contents can give very different values."], "caution": "Some of these results are doubtful; see the notes after them.", "substrate": {"formula": "Cu3PSe4", "space_group": "Pmn2_1", "lattice_lengths_A": [7.638, 6.639, 6.357], "face": "(110)", "cells_in_the_ending": 1, "outer_planes_before_relaxing": "CuSe, CuSe at 0.4 Å, CuSe at 1.2 Å, PSe at 1.7 Å", "on_the_relaxed_bare_face": "each element's outermost atom lies at a depth of 0.0 Å for Se, 0.8 Å for Cu and 1.6 Å for P", "hse06_gap_eV": 1.07, "r2scan_rvv10_gap_without_spin_orbit_coupling_eV": 0.37, "spin_orbit_coupling_included": true, "bare_ionisation_energy_eV": 5.16, "bare_electron_affinity_eV": 4.09}, "film": {"formula": "Nb2B3", "space_group": "Cmcm", "lattice_lengths_A": [3.302, 19.476, 3.123], "face": "(010)", "cells_in_the_ending": 1, "outer_planes_before_relaxing": "Nb, B at 0.7 Å, B at 1.7 Å, Nb at 2.6 Å", "on_the_relaxed_bare_face": "each element's outermost atom lies at a depth of 0.0 Å for Nb and 0.7 Å for B", "note": "The lattice lengths are the unstrained crystal's, and the bare levels the strained film's.", "bare_work_function_eV": 4.02}, "fit": "6 cells of Nb₂B₃(010) on 1 of Cu₃PSe₄(110), with [001] along [001], in 64.3 Å² and 200 atoms; the film is strained by +2.2% and +1.8% in the plane and −0.8% along its normal", "values": {"electron_barrier_eV": 0.65, "hole_barrier_eV": 0.42, "work_of_separation_J_per_m2": 2.63, "shortest_distance_across_A": 2.22, "interface_dipole_eV": -0.73}, "standard_errors": {"electron_barrier_eV": 0.2, "hole_barrier_eV": 0.2, "interface_dipole_eV": 0.2}, "definitions": {"electron_barrier_eV": "The substrate's conduction edge less the Fermi level.", "hole_barrier_eV": "The Fermi level less the substrate's valence edge.", "work_of_separation_J_per_m2": "The energy to part the interface into two relaxed slabs, with the film still strained.", "shortest_distance_across_A": "The shortest distance between an atom of the substrate and one of the film.", "interface_dipole_eV": "How far joining raises the film's levels against the substrate's, from where a common vacuum level puts them.", "standard_errors": "Rough allowances for tied endings, a field in a slab, charge in r²SCAN's bands or a semimetal's gap on the k-mesh. They aren't statistical, and leave out the method's own error."}, "search": ["the learned potential PET-MAD, with D3's dispersion, relaxed 32 placings, and has a work of separation of 2.76 J/m² for this one", "Cu₃PSe₄ ends, before relaxing and in one cell of its face, in CuSe, CuSe at 0.4 Å, CuSe at 1.2 Å, PSe at 1.7 Å", "Nb₂B₃ ends, before relaxing and in one cell of its face, in Nb, B at 0.7 Å, B at 1.7 Å, Nb at 2.6 Å"], "other_endings": [], "bonding": "shortest distance across 2.22 Å (B–Se, the film's atom first); contacts within 1.17 times their covalent radii and 0.7 Å of both atoms' shortest: B–Se 3.1 per nm² at 2.22–2.30 Å, B–Cu 3.1 per nm² at 2.28–2.36 Å, Nb–P 3.1 per nm² at 2.54–2.65 Å, Nb–Se 17.1 per nm² at 2.61–2.90 Å, Nb–Cu 14.0 per nm² at 2.66–3.12 Å", "structure": {"cell_A": [[6.357, 0.0, 0.0], [0.0, 10.12, 0.0], [0.0, 0.0, 56.0]], "symbols": "Cu Se Se Cu Cu Se P Se Se P Se Cu Cu Se Se Cu Cu Se Se Cu Cu Se P Se Se P Se Cu Cu Se Se Cu Cu Se Se Cu Cu Se P Se Se P Se Cu Cu Se Se Cu Cu Se Se Cu Cu Se P Se Se P Se Cu Cu Se Se Cu Cu Se Se Cu Cu Se P Se Se P Se Cu Cu Se Se Cu Nb B B Nb B B Nb B B Nb Nb B B Nb B B Nb B B Nb Nb B B Nb B B Nb B B Nb Nb B B Nb B B Nb B B Nb Nb B B Nb B B Nb B B Nb Nb B B Nb B B Nb B B Nb Nb B B Nb B B Nb B B Nb Nb B B Nb B B Nb B B Nb Nb B B Nb B B Nb B B Nb Nb B B Nb B B Nb B B Nb Nb B B Nb B B Nb B B Nb Nb B B Nb B B Nb B B Nb", "substrate_atoms": 80, "positions_from_the_learned_potential_A": [[0.3, 2.48, 7.5], [2.45, 2.02, 6.65], [5.59, 4.55, 7.16], [3.43, 3.85, 7.72], [0.41, 8.81, 8.8], [2.48, 8.78, 7.78], [3.22, 0.7, 8.28], [5.5, 0.53, 8.05], [2.25, 5.24, 9.14], [6.35, 5.1, 9.17], [5.47, 7.13, 9.68], [3.09, 7.41, 9.57], [0.09, 1.41, 10.09], [2.48, 1.42, 10.32], [5.63, 3.62, 10.72], [3.23, 3.7, 10.69], [0.02, 8.0, 11.72], [2.4, 7.93, 11.75], [5.63, 0.13, 12.07], [3.27, 0.0, 12.08], [0.09, 4.43, 12.81], [2.46, 4.43, 12.94], [3.2, 6.55, 13.34], [5.47, 6.52, 13.37], [2.29, 0.85, 14.07], [0.02, 0.82, 14.11], [5.63, 2.94, 14.5], [3.27, 2.94, 14.63], [0.09, 7.36, 15.36], [2.46, 7.23, 15.38], [5.58, 9.56, 15.7], [3.18, 9.52, 15.74], [0.0, 3.61, 16.71], [2.4, 3.57, 16.76], [5.63, 5.9, 17.08], [3.27, 5.77, 17.09], [0.09, 0.07, 17.82], [2.46, 0.08, 17.95], [3.2, 2.19, 18.35], [5.47, 2.16, 18.38], [2.29, 6.61, 19.08], [0.02, 6.58, 19.12], [5.63, 8.7, 19.51], [3.27, 8.7, 19.65], [0.09, 3.01, 20.37], [2.46, 2.88, 20.39], [5.58, 5.2, 20.71], [3.18, 5.16, 20.75], [0.0, 9.38, 21.72], [2.4, 9.34, 21.77], [5.63, 1.54, 22.09], [3.27, 1.41, 22.1], [0.09, 5.84, 22.83], [2.46, 5.84, 22.96], [3.2, 7.96, 23.36], [5.47, 7.93, 23.39], [2.29, 2.26, 24.09], [0.02, 2.23, 24.13], [5.63, 4.34, 24.52], [3.27, 4.35, 24.66], [0.09, 8.77, 25.38], [2.46, 8.64, 25.4], [5.58, 0.82, 25.71], [3.2, 0.77, 25.69], [6.3, 5.29, 26.65], [2.38, 5.2, 26.67], [5.89, 7.49, 27.31], [3.66, 7.16, 26.93], [6.28, 1.62, 27.85], [2.29, 1.71, 27.7], [3.06, 3.93, 28.4], [5.34, 3.72, 28.28], [3.24, 7.43, 29.71], [1.21, 8.87, 29.87], [5.4, 0.06, 29.54], [2.89, 0.17, 29.43], [6.05, 2.2, 30.46], [2.9, 2.24, 30.74], [6.17, 5.62, 30.56], [2.82, 5.26, 30.4], [6.11, 8.89, 49.35], [1.34, 7.2, 48.67], [6.11, 7.21, 47.73], [1.34, 8.89, 46.83], [6.11, 7.21, 45.95], [1.34, 7.21, 45.06], [6.11, 8.9, 44.2], [1.34, 7.21, 43.29], [6.11, 7.21, 42.33], [1.34, 8.9, 41.62], [6.11, 7.21, 39.77], [1.34, 8.9, 39.06], [6.11, 8.9, 38.1], [1.34, 7.21, 37.2], [6.11, 8.89, 36.33], [1.34, 8.89, 35.45], [6.11, 0.44, 34.55], [1.34, 8.89, 33.65], [6.1, 8.88, 32.76], [1.37, 0.37, 31.95], [6.11, 5.52, 49.35], [1.34, 3.83, 48.67], [6.11, 3.83, 47.73], [1.34, 5.52, 46.83], [6.11, 3.83, 45.95], [1.34, 3.83, 45.06], [6.11, 5.52, 44.2], [1.34, 3.84, 43.29], [6.11, 3.84, 42.33], [1.34, 5.52, 41.62], [6.11, 3.84, 39.77], [1.34, 5.52, 39.06], [6.11, 5.52, 38.1], [1.34, 3.84, 37.2], [6.11, 5.52, 36.33], [1.34, 5.53, 35.44], [6.12, 7.23, 34.56], [1.35, 5.56, 33.64], [6.12, 5.58, 32.83], [1.4, 7.32, 31.89], [6.11, 2.15, 49.35], [1.34, 0.46, 48.67], [6.11, 0.46, 47.73], [1.34, 2.15, 46.83], [6.11, 0.46, 45.95], [1.34, 0.46, 45.06], [6.11, 2.15, 44.2], [1.34, 0.46, 43.29], [6.11, 0.46, 42.33], [1.34, 2.15, 41.62], [6.11, 0.46, 39.77], [1.34, 2.15, 39.06], [6.11, 2.15, 38.1], [1.34, 0.46, 37.2], [6.11, 2.14, 36.33], [1.34, 2.14, 35.44], [6.11, 3.83, 34.56], [1.33, 2.11, 33.65], [6.11, 2.1, 32.69], [1.29, 3.83, 32.06], [2.93, 8.89, 49.35], [4.52, 7.2, 48.67], [2.93, 7.21, 47.73], [4.52, 8.89, 46.83], [2.93, 7.21, 45.95], [4.52, 7.21, 45.06], [2.93, 8.9, 44.2], [4.52, 7.21, 43.29], [2.93, 7.21, 42.33], [4.52, 8.9, 41.62], [2.93, 7.21, 39.77], [4.52, 8.9, 39.06], [2.93, 8.9, 38.1], [4.52, 7.21, 37.2], [2.93, 8.89, 36.33], [4.52, 8.89, 35.45], [2.93, 0.44, 34.57], [4.53, 8.89, 33.66], [2.96, 8.91, 32.78], [4.53, 0.42, 31.99], [2.93, 5.52, 49.35], [4.52, 3.83, 48.67], [2.93, 3.83, 47.73], [4.52, 5.52, 46.83], [2.93, 3.83, 45.95], [4.52, 3.83, 45.06], [2.93, 5.52, 44.2], [4.52, 3.84, 43.29], [2.93, 3.84, 42.33], [4.52, 5.52, 41.62], [2.93, 3.84, 39.77], [4.52, 5.52, 39.06], [2.93, 5.52, 38.1], [4.52, 3.84, 37.2], [2.93, 5.52, 36.33], [4.52, 5.53, 35.44], [2.93, 7.22, 34.54], [4.52, 5.55, 33.65], [2.92, 5.53, 32.7], [4.49, 7.22, 31.98], [2.93, 2.15, 49.35], [4.52, 0.46, 48.67], [2.93, 0.46, 47.73], [4.52, 2.15, 46.83], [2.93, 0.46, 45.95], [4.52, 0.46, 45.06], [2.93, 2.15, 44.2], [4.52, 0.46, 43.29], [2.93, 0.46, 42.33], [4.52, 2.15, 41.62], [2.93, 0.46, 39.77], [4.52, 2.15, 39.06], [2.93, 2.15, 38.1], [4.52, 0.46, 37.2], [2.93, 2.15, 36.33], [4.52, 2.14, 35.44], [2.93, 3.85, 34.54], [4.54, 2.12, 33.65], [2.93, 2.12, 32.86], [4.57, 3.86, 32.05]], "relaxed_positions_A": [[0.3, 2.48, 7.5], [2.45, 2.02, 6.65], [5.59, 4.55, 7.16], [3.43, 3.85, 7.72], [0.41, 8.81, 8.8], [2.48, 8.78, 7.78], [3.22, 0.7, 8.28], [5.5, 0.53, 8.05], [2.25, 5.24, 9.14], [6.35, 5.1, 9.17], [5.47, 7.13, 9.68], [3.09, 7.41, 9.57], [0.09, 1.41, 10.09], [2.48, 1.42, 10.32], [5.63, 3.62, 10.72], [3.23, 3.7, 10.69], [0.02, 8.0, 11.72], [2.4, 7.93, 11.75], [5.63, 0.13, 12.07], [3.27, 0.0, 12.08], [0.09, 4.43, 12.81], [2.46, 4.43, 12.94], [3.2, 6.55, 13.34], [5.47, 6.52, 13.37], [2.29, 0.85, 14.07], [0.02, 0.82, 14.11], [5.63, 2.94, 14.5], [3.27, 2.94, 14.63], [0.09, 7.36, 15.36], [2.46, 7.23, 15.38], [5.58, 9.56, 15.7], [3.18, 9.52, 15.74], [0.0, 3.61, 16.71], [2.4, 3.57, 16.76], [5.63, 5.9, 17.08], [3.27, 5.77, 17.09], [0.09, 0.07, 17.82], [2.46, 0.08, 17.95], [3.2, 2.19, 18.35], [5.47, 2.16, 18.38], [2.29, 6.61, 19.08], [0.02, 6.58, 19.12], [5.63, 8.7, 19.51], [3.27, 8.7, 19.65], [0.09, 3.01, 20.37], [2.46, 2.88, 20.39], [5.58, 5.2, 20.71], [3.18, 5.16, 20.75], [0.0, 9.38, 21.72], [2.4, 9.34, 21.77], [5.63, 1.54, 22.09], [3.27, 1.41, 22.1], [0.09, 5.84, 22.83], [2.46, 5.84, 22.96], [3.2, 7.96, 23.36], [5.47, 7.93, 23.39], [2.29, 2.26, 24.09], [0.02, 2.23, 24.13], [5.63, 4.34, 24.52], [3.27, 4.35, 24.66], [0.09, 8.77, 25.38], [2.46, 8.64, 25.4], [5.59, 0.81, 25.73], [3.23, 0.77, 25.67], [6.27, 5.3, 26.65], [2.35, 5.18, 26.65], [5.86, 7.5, 27.3], [3.64, 7.12, 26.89], [6.31, 1.66, 27.86], [2.31, 1.67, 27.69], [3.04, 3.94, 28.38], [5.31, 3.74, 28.27], [3.25, 7.4, 29.73], [1.17, 8.84, 29.92], [5.43, 0.09, 29.57], [2.87, 0.08, 29.4], [6.07, 2.21, 30.47], [2.9, 2.21, 30.69], [6.16, 5.55, 30.57], [2.82, 5.23, 30.41], [6.12, 8.89, 49.43], [1.35, 7.2, 48.75], [6.11, 7.2, 47.81], [1.35, 8.89, 46.91], [6.11, 7.2, 46.03], [1.35, 7.21, 45.14], [6.11, 8.89, 44.28], [1.35, 7.21, 43.37], [6.11, 7.21, 42.41], [1.35, 8.89, 41.7], [6.11, 7.21, 39.86], [1.35, 8.89, 39.15], [6.11, 8.89, 38.18], [1.35, 7.21, 37.28], [6.11, 8.9, 36.39], [1.35, 8.89, 35.5], [6.1, 0.44, 34.6], [1.34, 8.88, 33.68], [6.1, 8.87, 32.79], [1.38, 0.37, 31.99], [6.12, 5.52, 49.43], [1.35, 3.83, 48.75], [6.11, 3.83, 47.81], [1.35, 5.52, 46.91], [6.11, 3.83, 46.03], [1.35, 3.83, 45.14], [6.11, 5.52, 44.28], [1.35, 3.83, 43.37], [6.11, 3.83, 42.41], [1.35, 5.52, 41.7], [6.11, 3.83, 39.86], [1.35, 5.52, 39.15], [6.11, 5.52, 38.18], [1.35, 3.83, 37.28], [6.12, 5.51, 36.38], [1.35, 5.52, 35.5], [6.13, 7.21, 34.63], [1.36, 5.54, 33.69], [6.13, 5.57, 32.87], [1.37, 7.3, 31.93], [6.12, 2.15, 49.43], [1.35, 0.46, 48.75], [6.11, 0.46, 47.81], [1.35, 2.14, 46.91], [6.11, 0.46, 46.03], [1.35, 0.46, 45.14], [6.11, 2.15, 44.28], [1.35, 0.46, 43.37], [6.11, 0.46, 42.41], [1.35, 2.15, 41.7], [6.11, 0.46, 39.86], [1.35, 2.15, 39.15], [6.11, 2.15, 38.18], [1.35, 0.46, 37.28], [6.11, 2.14, 36.39], [1.34, 2.14, 35.5], [6.11, 3.82, 34.61], [1.33, 2.13, 33.7], [6.11, 2.1, 32.75], [1.31, 3.83, 32.09], [2.94, 8.89, 49.43], [4.53, 7.2, 48.75], [2.94, 7.2, 47.81], [4.52, 8.89, 46.91], [2.94, 7.2, 46.03], [4.52, 7.21, 45.14], [2.94, 8.89, 44.28], [4.53, 7.21, 43.37], [2.94, 7.21, 42.41], [4.52, 8.89, 41.7], [2.94, 7.21, 39.86], [4.53, 8.89, 39.15], [2.94, 8.89, 38.18], [4.52, 7.21, 37.28], [2.93, 8.88, 36.39], [4.53, 8.89, 35.51], [2.92, 0.44, 34.64], [4.53, 8.89, 33.69], [2.95, 8.91, 32.8], [4.51, 0.43, 32.02], [2.94, 5.52, 49.43], [4.53, 3.83, 48.75], [2.94, 3.83, 47.81], [4.52, 5.52, 46.91], [2.94, 3.83, 46.03], [4.52, 3.83, 45.14], [2.94, 5.52, 44.28], [4.53, 3.83, 43.37], [2.94, 3.83, 42.41], [4.52, 5.52, 41.7], [2.94, 3.83, 39.86], [4.53, 5.52, 39.15], [2.94, 5.52, 38.18], [4.52, 3.83, 37.28], [2.94, 5.52, 36.38], [4.52, 5.53, 35.5], [2.94, 7.21, 34.58], [4.52, 5.54, 33.68], [2.93, 5.53, 32.74], [4.51, 7.21, 32.01], [2.94, 2.15, 49.43], [4.53, 0.46, 48.75], [2.94, 0.46, 47.81], [4.52, 2.14, 46.91], [2.94, 0.46, 46.03], [4.52, 0.46, 45.14], [2.94, 2.15, 44.28], [4.53, 0.46, 43.37], [2.94, 0.46, 42.41], [4.52, 2.15, 41.7], [2.94, 0.46, 39.86], [4.53, 2.15, 39.15], [2.94, 2.15, 38.18], [4.52, 0.46, 37.28], [2.93, 2.15, 36.39], [4.53, 2.14, 35.5], [2.94, 3.84, 34.6], [4.54, 2.13, 33.69], [2.93, 2.11, 32.91], [4.55, 3.84, 32.08]], "largest_force_eV_per_A": 0.057}, "notes_on_the_results": {"warnings": ["The Fermi level has reached r²SCAN's own valence band, whose carriers hold it back, so the barriers are less sure. The edges are read just behind the relaxed atoms.", "The joined cell has rearranged, moving an atom of Cu in Cu₃PSe₄ by 2.2 Å, and another search could end elsewhere.", "The crystals have begun to react or mix, and the values include that. These atoms have lost at least half of their shortest bonds to their own crystal, and are bonded to the other: 1 P of Cu₃PSe₄ (from Se to Nb) and 1 Se of Cu₃PSe₄ (from Cu to B)."]}, "run_times": ["structure search with the learned potential PET-MAD and D3 (200 atoms): 285 s on 16 vCPUs (Intel Xeon).", "r²SCAN+rVV10 potentials and edges of a bulk crystal in our DFT code (16 atoms): 9 s on 16 vCPUs (AMD EPYC).", "HSE06 band edges of a bulk crystal in our DFT code (16 atoms): 11 s on 16 vCPUs (AMD EPYC).", "r²SCAN+rVV10 relaxation of a slab in our DFT code, 3 runs (80 to 200 atoms): 81 to 767 s each on 16 vCPUs (AMD EPYC, Intel Xeon).", "r²SCAN+rVV10 single point of a slab in our DFT code (200 atoms): 642 s on 60 vCPUs (Intel Xeon).", "r²SCAN+rVV10 single point of a slab in our DFT code, 2 runs (80 to 120 atoms): 68 to 151 s each on 16 vCPUs (AMD EPYC)."]}